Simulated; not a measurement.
{"formula": "Ag3Ga3SiSe8", "space_group": "P-4", "property": "band gap", "method": {"name": "HSE06, without phonons or spin–orbit coupling, but for the values that name the coupling", "program": "dft", "known_error": "In our tests on 80 compounds of Cu or Ag, HSE06 missed the measured gap by 0.35 eV on average, and was usually too narrow."}, "structure": {"cell": {"a": 5.967, "c": 10.415}, "sites": [["Ag", "1a", 0, 0, 0], ["Ag", "2g", 0, 0.5, 0.2648], ["Ga", "1c", 0.5, 0.5, 0], ["Ga", "2g", 0, 0.5, 0.7375], ["Si", "1b", 0, 0, 0.5], ["Se", "4h", 0.2226, 0.2548, 0.6032], ["Se", "4h", 0.2504, 0.7192, 0.8683]], "relaxed_in": "r²SCAN+rVV10", "starting_structure": "a guess, made by putting other elements into another crystal's structure, and relaxing or resizing it with learned potentials"}, "values": {"band_gap_eV": 2.1, "gap_type": "direct", "valence_top_at": "Γ", "conduction_bottom_at": "Γ", "least_direct_gap_eV": 2.1, "band_gap_with_spin_orbit_eV": 2.05}, "ground_state": {"method": "r²SCAN+rVV10", "program": "dft", "energy_above_hull_meV_per_atom": 3, "band_gap_eV": 1.5, "magnetic_order": "none"}, "notes_on_the_results": {"notes": ["The gap with spin–orbit coupling is HSE06's, less the 0.05 eV that the coupling takes from the gap in r²SCAN on this structure."]}, "run_times": {"this_property": ["HSE06 single point with band energies (15 atoms, 75 k-points, bands at 7 k-points): 2.1 min on 16 vCPUs (AMD EPYC).", "r²SCAN single point, 2 runs (15 atoms): 15 s (36 k-points) and 30 s (100 k-points) on 4 vCPUs (AMD EPYC).", "r²SCAN single point with band energies (15 atoms, 36 k-points, bands at 49 k-points): 17 s on 16 vCPUs (AMD EPYC).", "r²SCAN single point with band energies, 2 runs (15 atoms, 36 k-points): 24 s (bands at 10 k-points) and 25 s (bands at 13 k-points) on 4 vCPUs (AMD EPYC).", "r²SCAN+SOC single point with band energies (15 atoms, 36 k-points, with a search for the band edges over many further k-points): 1.7 min on 16 vCPUs (AMD EPYC).", "Together these used 71 vCPU-minutes.", "Of these, the runs added for a study of the band edges with spin–orbit coupling (methods run: r²SCAN, r²SCAN+SOC) used 37 vCPU-minutes.", "A calculation may also rest on runs that weren't added for it."]}}